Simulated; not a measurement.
{"formula": "Ca2TeO5", "space_group": "P2_1/c", "property": "Bader charges", "method": {"name": "r²SCAN, with Bader's analysis of the density", "program": "our DFT code", "known_error": "In our tests on over 100 crystals, our DFT code's and VASP's mean charges of an element differed by 0.01 e in the median, and by about 0.3 e at most, in perchlorates, where our DFT code's match a calculation with all the electrons."}, "notes": ["A Bader charge is not an oxidation state: in a salt it's usually smaller, and in an alloy it also counts how the atoms share the space.", "Our own script averages the atoms' charges, and gives any maximum of the density on a bond between two like atoms of a non-metal or metalloid to those atoms.", "The values leave out spin–orbit coupling.", "The remaining notes are on the crystal's structure and ground state.", "The gap in r²SCAN is typically 20 to 30% too narrow, by our tests."], "values": {"mean_charges_e": {"Ca": 1.62, "Te": 3.43, "O": -1.33}, "mean_basin_volumes_Å3": {"Ca": 12.0, "Te": 8.6, "O": 14.5}}, "structure": {"cell": {"a": 7.441, "b": 5.367, "c": 11.075, "beta": 108.29}, "sites": [["Ca", "4e", 0.1558, 0.0603, 0.3171], ["Ca", "4e", 0.3405, 0.5048, 0.1358], ["Te", "2a", 0, 0, 0], ["Te", "2b", 0.5, 0, 0], ["O", "4e", 0.0174, 0.2382, 0.619], ["O", "4e", 0.1079, 0.7118, 0.6411], ["O", "4e", 0.2511, 0.1348, 0.9997], ["O", "4e", 0.3982, 0.6973, 0.9229], ["O", "4e", 0.4471, 0.1609, 0.8362]], "relaxed_in": "r²SCAN", "starting_structure": "a guess, made by putting other elements into another crystal's structure, and relaxing or resizing it with learned potentials"}, "ground_state": {"method": "r²SCAN", "program": "our DFT code", "energy_above_hull_meV_per_atom": 2, "magnetic_order": "none"}, "run_times": {"this_property": ["Our DFT code, r²SCAN single point with Bader charges (32 atoms, 96 k-points): 23 s on 16 vCPUs (AMD EPYC)."]}}